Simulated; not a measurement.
{"material": "Pmmn RuB₂(110) on P-4m2 InGaSb₂(100) [zincblende (110)]", "family": "metals on semiconductors and insulators", "design": {"substrate": "InGaSb2", "film": "RuB2", "fit": 1}, "method": "One abrupt interface between two stoichiometric slabs in vacuum, at 0 K, with the film strained to the substrate. Indices are on the axes of each space group's standard setting. Each crystal was relaxed beforehand in r²SCAN+rVV10 in VASP. The learned potential PET-MAD ranked its faces and endings, and with D3 chose the arrangement, and but for magnetic metals and some other magnets set the film's thinning and inner displacements and each slab's far face, which DFT holds as they are. r²SCAN+rVV10 in our DFT code (PAW, 480 eV, dipole correction) relaxed up to 6 Å on each side of the interface, and the same atoms of each slab alone, for up to three pairs of endings. The values are those of the pair with the highest work of separation less the cost of its two cuts, which is the potential's less what the bare slabs gain in DFT. Band edges are those of the unstrained bulk crystals in HSE06, plus any spin–orbit shift from r²SCAN in VASP, lined up by the atoms' potentials in each slab's middle, and followed to the interface along any field there.", "check_against_measurements": {"summary": "The barriers were compared with published measurements on 249 pairs, whatever face was measured and with a pair's two barriers related by its measured gap, and were 0.45 eV off for electrons and 0.53 for holes (root mean square), with the largest misses on wide gaps. Their differences between two substrates under one metal beat predicting none, though for electrons only narrowly without the gaps of over 5 eV, but those between two metals on one substrate didn't: they were 0.44 eV off against 0.38, though 70% of those measured at 0.2 eV or more had the right sign. The works were compared with those of 62 pairs, mostly from liquid drops on ceramics or glass and then raised by 28% (the median by which the solid metals' calculated surface energies exceed their liquids' measured surface tensions), and were 0.76 J/m² too high on average, most of all on nitrides, SiC and diamond, and their differences were worse than predicting none (1.04 against 0.54 J/m²). The dipole is unchecked. Where two metals' barriers were calculated to differ by 0.65 eV or more, the measured difference was typically a third of that, so a ranking of metals is the calculation's, and may not hold in real contacts. The 25 electron barriers that were calculated at 0.6 eV or less, with 1.5 eV or more for holes, were 0.5 eV too low on average. About a fifth of the library was added after this comparison: most of its magnets, ordered alloys and semimetals, every crystal of over 24 atoms, and those with Pr, Nd or a noble gas. Eleven electron barriers with those metals, seven of them Cr's, were then 0.77 eV off, or 0.43 without Cr on BN, which was 2.2 eV too low. Three more were stopped unfinished.", "properties": {"electron barrier": {"bar": "missed, with an error in a change of substrate of 0.63 eV, against a bar of 0.40 and 1.31 for predicting no change", "least_change_taken_as_resolved": "0.65 eV"}, "hole barrier": {"bar": "missed, with an error in a change of substrate of 0.80 eV, against a bar of 0.40 and 1.71 for predicting no change", "least_change_taken_as_resolved": "0.8 eV"}}, "failed": {"a barrier's change between two metals on one substrate": "an error of 0.44 eV, against a bar of 0.40 and 0.38 for predicting no change", "work of separation": "an error in a change of 1.04 J/m², against a bar of 0.45 and 0.54 for predicting no change"}}, "known_limit": "Against measurements of liquid metals on crystals with a gap, this method's works of separation did worse than predicting no change. They are those of ideal, clean faces, and can be many times the measured ones, above all on diamond, SiC and nitrides.", "warnings": ["Under this face, InGaSb₂'s ordered cell has planes with unlike shares of In and Ga, where a random alloy's are alike. So its bare levels and the values belong to this ordering and ending, and needn't be the alloy's.", "InGaSb₂ is a small ordered cell, which stands for a crystal whose mixed atoms are usually disordered. Its gap and band edges may differ from a random one's by a few tenths of an eV.", "Nothing tests how far the two crystals would react in time, or whether this interface could be grown. Other faces, endings or oxygen contents can give very different values."], "caution": "Some of these results are doubtful; see the notes after them.", "substrate": {"formula": "InGaSb2", "space_group": "P-4m2", "lattice_lengths_A": [4.445, 4.445, 6.388], "face": "(100)", "cells_in_the_ending": 1, "outer_planes_before_relaxing": "InSb, GaSb at 2.2 Å", "on_the_relaxed_bare_face": "each element's outermost atom lies at a depth of 0.0 Å for Sb, 0.7 Å for In and 2.4 Å for Ga", "hse06_gap_eV": 0.11, "r2scan_rvv10_gap_without_spin_orbit_coupling_eV": 0.06, "spin_orbit_coupling_included": true, "bare_ionisation_energy_eV": 4.44, "bare_electron_affinity_eV": 4.33}, "film": {"formula": "RuB2", "space_group": "Pmmn", "lattice_lengths_A": [2.861, 4.645, 4.038], "face": "(110)", "cells_in_the_ending": 1, "outer_planes_before_relaxing": "B₂, Ru₂ at 0.5 Å, B₂ at 1.0 Å, B₂ at 2.4 Å", "on_the_relaxed_bare_face": "each element's outermost atom lies at a depth of 0.0 Å for B and 0.5 Å for Ru", "note": "The lattice lengths are the unstrained crystal's, and the bare levels the strained film's.", "bare_work_function_eV": 5.51}, "fit": "4 cells of RuB₂(110) on 3 of InGaSb₂(100), with [001] along [011], in 85.2 Å² and 180 atoms; the film is strained by +0.5% and −3.8% in the plane and +0.9% along its normal", "values": {"electron_barrier_eV": -0.15, "hole_barrier_eV": 0.26, "work_of_separation_J_per_m2": 1.52, "shortest_distance_across_A": 2.37, "interface_dipole_eV": 1.33}, "standard_errors": {"work_of_separation_J_per_m2": 0.02, "electron_barrier_eV": 0.2, "hole_barrier_eV": 0.2, "interface_dipole_eV": 0.21, "shortest_distance_across_A": 0.04}, "definitions": {"electron_barrier_eV": "The substrate's conduction edge less the Fermi level.", "hole_barrier_eV": "The Fermi level less the substrate's valence edge.", "work_of_separation_J_per_m2": "The energy to part the interface into two relaxed slabs, with the film still strained.", "shortest_distance_across_A": "The shortest distance between an atom of the substrate and one of the film.", "interface_dipole_eV": "How far joining raises the film's levels against the substrate's, from where a common vacuum level puts them.", "standard_errors": "Rough allowances for tied endings, a field in a slab, charge in r²SCAN's bands or a semimetal's gap on the k-mesh. They aren't statistical, and leave out the method's own error."}, "search": ["the learned potential PET-MAD, with D3's dispersion, relaxed 32 placings of 2 pairs of endings, and has a work of separation of 1.53 J/m² for this one", "InGaSb₂ ends, before relaxing and in one cell of its face, in InSb, GaSb at 2.2 Å", "RuB₂ ends, before relaxing and in one cell of its face, in B₂, Ru₂ at 0.5 Å, B₂ at 1.0 Å, B₂ at 2.4 Å", "InGaSb₂'s indices are on its ordered cell's axes, and its (100) is the (110) face of its parent zincblende"], "other_endings": ["in the same DFT with InGaSb₂ ending in GaSb, InSb at 2.2 Å, which ranks 0.03 J/m² behind: electron barrier −0.20 eV, hole barrier 0.31 eV, dipole +1.24 eV and work of separation 1.49 J/m², with a bare ionisation energy of 4.59 eV for InGaSb₂ and B–Ga nearest across (its joined cell's furthest atom, of Ga, moved 0.89 Å; less sure, for charge in r²SCAN's own bands and a negative barrier)", "another pair of endings ties with the first, in this ranking or in the potential's alone, so its values could have come first"], "bonding": "shortest distance across 2.37 Å (B–Sb, the film's atom first); contacts within 1.17 times their covalent radii and 0.7 Å of both atoms' shortest: B–Sb 3.5 per nm² at 2.37–2.53 Å, B–In 1.2 per nm² at 2.58 Å, Ru–In 4.7 per nm² at 2.67–3.02 Å, Ru–Sb 3.5 per nm² at 2.78–2.84 Å", "structure": {"cell_A": [[4.445, 6.388, 0.0], [-8.889, 6.388, 0.0], [0.0, 0.0, 46.08]], "symbols": "Ga Sb In Sb Ga Sb In Sb Ga Sb In Sb Ga Sb In Sb Ga Sb In Sb Ga Sb In Sb Ga Sb In Sb Ga Sb In Sb Ga Sb In Sb Ga Sb In Sb Ga Sb In Sb Ga Sb In Sb Ga Sb In Sb Ga Sb In Sb Ga Sb In Sb B B Ru Ru B B B B Ru Ru B B B B Ru Ru B B B B Ru Ru B B B B Ru Ru B B B B Ru Ru B B B B Ru Ru B B B B Ru Ru B B B B Ru Ru B B B B Ru Ru B B B B Ru Ru B B B B Ru Ru B B B B Ru Ru B B B B Ru Ru B B B B Ru Ru B B B B Ru Ru B B B B Ru Ru B B B B Ru Ru B B B B Ru Ru B B B B Ru Ru B B", "substrate_atoms": 60, "positions_from_the_learned_potential_A": [[-2.23, 9.15, 7.42], [-4.45, 7.95, 6.56], [-4.44, 6.47, 8.99], [-2.22, 11.12, 9.15], [-2.22, 9.58, 11.32], [-4.44, 8.1, 11.32], [-4.44, 6.39, 13.54], [-2.22, 11.07, 13.54], [-2.22, 9.58, 15.76], [-4.44, 8.1, 15.76], [-4.44, 6.39, 17.98], [-2.22, 11.07, 17.98], [-2.22, 9.58, 20.21], [-4.44, 8.1, 20.21], [-4.51, 6.41, 22.45], [-2.25, 11.04, 22.42], [-2.29, 9.42, 24.52], [-4.53, 8.01, 24.75], [-4.53, 6.14, 26.9], [-2.48, 10.89, 26.7], [-6.67, 9.15, 7.42], [-0.0, 1.56, 6.56], [0.0, 0.08, 8.99], [2.22, 4.74, 9.15], [2.22, 3.19, 11.32], [0.0, 1.71, 11.32], [0.0, 0.0, 13.54], [2.22, 4.68, 13.54], [2.22, 3.19, 15.76], [0.0, 1.71, 15.76], [0.0, 0.0, 17.98], [2.22, 4.68, 17.98], [2.22, 3.19, 20.21], [0.0, 1.71, 20.21], [-8.87, 6.39, 22.41], [2.27, 4.67, 22.45], [2.28, 3.35, 24.77], [0.08, 1.87, 24.52], [0.21, 0.39, 26.8], [2.19, 5.17, 26.87], [-2.23, 2.76, 7.42], [-0.0, 7.95, 6.56], [0.0, 6.47, 8.99], [-2.22, 4.74, 9.15], [-2.22, 3.19, 11.32], [-0.0, 8.1, 11.32], [-0.0, 6.39, 13.54], [-2.22, 4.68, 13.54], [-2.22, 3.19, 15.76], [-0.0, 8.1, 15.76], [-0.0, 6.39, 17.98], [-2.22, 4.68, 17.98], [-2.22, 3.19, 20.21], [-0.0, 8.1, 20.21], [0.03, 6.32, 22.38], [-2.26, 4.73, 22.41], [-2.22, 3.15, 24.54], [-0.01, 8.11, 24.55], [-0.33, 6.92, 27.02], [-2.08, 4.5, 26.91], [1.79, 2.88, 39.52], [0.21, 5.38, 39.52], [-5.32, 10.35, 39.1], [-0.23, 3.33, 39.09], [1.51, 4.44, 38.79], [-1.34, 5.14, 38.79], [0.57, 3.79, 37.19], [-5.48, 9.45, 37.2], [2.3, 4.89, 36.67], [-1.5, 4.26, 36.66], [0.24, 5.34, 36.22], [1.86, 2.88, 36.21], [-0.66, 4.69, 34.74], [2.18, 3.96, 34.74], [1.08, 5.78, 34.25], [-7.16, 8.34, 34.25], [-5.42, 9.43, 33.76], [0.63, 3.77, 33.76], [-6.33, 8.78, 32.29], [0.96, 4.84, 32.29], [-0.13, 6.66, 31.84], [0.5, 2.84, 31.79], [2.24, 3.93, 31.3], [-0.59, 4.66, 31.31], [1.3, 3.28, 29.73], [-0.25, 5.74, 29.8], [-5.81, 10.72, 29.37], [-0.75, 3.74, 29.34], [1.02, 4.82, 28.9], [-6.28, 8.69, 28.98], [-2.66, 6.08, 39.52], [-4.24, 8.58, 39.52], [-0.88, 7.15, 39.1], [-4.67, 6.53, 39.09], [-2.93, 7.64, 38.79], [-5.78, 8.34, 38.79], [-3.87, 6.99, 37.19], [-1.04, 6.26, 37.2], [-2.14, 8.08, 36.67], [-5.94, 7.45, 36.66], [-4.2, 8.54, 36.22], [-2.59, 6.08, 36.21], [-5.1, 7.89, 34.74], [-2.26, 7.15, 34.74], [-3.37, 8.97, 34.25], [-2.71, 5.14, 34.25], [-0.98, 6.23, 33.76], [-3.82, 6.96, 33.76], [-1.88, 5.57, 32.29], [-3.49, 8.04, 32.3], [-4.58, 9.87, 31.82], [-3.94, 6.03, 31.83], [-2.2, 7.13, 31.35], [-5.03, 7.87, 31.33], [-3.12, 6.49, 29.82], [-4.72, 8.96, 29.76], [-1.38, 7.61, 29.43], [-5.18, 6.96, 29.38], [-3.4, 8.03, 28.99], [-1.82, 5.59, 29.03], [4.01, 6.08, 39.52], [-2.02, 2.19, 39.52], [-7.54, 7.15, 39.1], [2.0, 6.53, 39.09], [-0.71, 1.25, 38.79], [0.88, 8.34, 38.79], [2.79, 6.99, 37.19], [-7.71, 6.26, 37.2], [0.08, 1.7, 36.67], [0.72, 7.45, 36.66], [-1.98, 2.15, 36.22], [4.08, 6.08, 36.21], [1.57, 7.89, 34.74], [-0.04, 0.77, 34.74], [-1.14, 2.58, 34.25], [-4.94, 11.53, 34.25], [-7.65, 6.23, 33.76], [2.85, 6.96, 33.76], [-4.1, 11.97, 32.28], [-1.28, 1.65, 32.29], [-2.37, 3.48, 31.83], [2.72, 6.03, 31.82], [0.01, 0.74, 31.33], [1.62, 7.86, 31.32], [3.51, 6.46, 29.8], [-2.51, 2.58, 29.76], [0.81, 1.19, 29.35], [1.46, 6.97, 29.38], [-1.21, 1.64, 29.03], [-4.07, 11.92, 29.06], [-0.44, 9.27, 39.52], [-6.46, 5.38, 39.52], [-3.1, 3.96, 39.1], [-2.45, 9.72, 39.09], [-5.15, 4.44, 38.79], [-3.56, 11.53, 38.79], [-1.65, 10.18, 37.19], [-3.26, 3.06, 37.2], [-4.36, 4.89, 36.67], [-3.72, 10.64, 36.66], [-6.42, 5.34, 36.22], [-0.37, 9.27, 36.21], [-2.88, 11.08, 34.74], [-4.49, 3.96, 34.74], [-5.59, 5.78, 34.25], [-0.49, 8.34, 34.25], [-3.2, 3.04, 33.76], [-1.59, 10.16, 33.76], [0.34, 8.78, 32.28], [-5.71, 4.85, 32.29], [-6.8, 6.67, 31.82], [-1.73, 9.24, 31.79], [-4.43, 3.94, 31.3], [-2.82, 11.06, 31.29], [-0.9, 9.72, 29.74], [-6.92, 5.76, 29.78], [-3.59, 4.39, 29.34], [-2.97, 10.13, 29.29], [-5.65, 4.86, 28.82], [0.38, 8.74, 29.0]], "relaxed_positions_A": [[-2.23, 9.15, 7.42], [-4.45, 7.95, 6.56], [-4.44, 6.47, 8.99], [-2.22, 11.12, 9.15], [-2.22, 9.58, 11.32], [-4.44, 8.1, 11.32], [-4.44, 6.39, 13.54], [-2.22, 11.07, 13.54], [-2.22, 9.58, 15.76], [-4.44, 8.1, 15.76], [-4.44, 6.39, 17.98], [-2.22, 11.07, 17.98], [-2.22, 9.58, 20.21], [-4.44, 8.1, 20.21], [-4.5, 6.37, 22.42], [-2.27, 11.04, 22.43], [-2.3, 9.44, 24.56], [-4.6, 8.12, 24.6], [-4.61, 6.47, 26.84], [-2.34, 10.88, 26.76], [-6.67, 9.15, 7.42], [-0.0, 1.56, 6.56], [0.0, 0.08, 8.99], [2.22, 4.74, 9.15], [2.22, 3.19, 11.32], [0.0, 1.71, 11.32], [0.0, 0.0, 13.54], [2.22, 4.68, 13.54], [2.22, 3.19, 15.76], [0.0, 1.71, 15.76], [0.0, 0.0, 17.98], [2.22, 4.68, 17.98], [2.22, 3.19, 20.21], [0.0, 1.71, 20.21], [-8.9, 6.4, 22.43], [2.22, 4.71, 22.41], [2.19, 3.34, 24.69], [0.03, 1.81, 24.58], [0.2, 0.29, 26.87], [2.25, 4.97, 26.85], [-2.23, 2.76, 7.42], [-0.0, 7.95, 6.56], [0.0, 6.47, 8.99], [-2.22, 4.74, 9.15], [-2.22, 3.19, 11.32], [0.0, 8.1, 11.32], [0.0, 6.39, 13.54], [-2.22, 4.68, 13.54], [-2.22, 3.19, 15.76], [0.0, 8.1, 15.76], [0.0, 6.39, 17.98], [-2.22, 4.68, 17.98], [-2.22, 3.19, 20.21], [0.0, 8.1, 20.21], [-0.02, 6.36, 22.41], [-2.26, 4.68, 22.44], [-2.24, 3.16, 24.64], [-0.02, 8.09, 24.61], [-0.16, 6.72, 27.03], [-2.38, 4.75, 26.78], [1.98, 2.74, 39.57], [0.4, 5.23, 39.57], [-5.13, 10.2, 39.15], [-0.03, 3.18, 39.14], [1.71, 4.29, 38.84], [-1.14, 4.99, 38.84], [0.77, 3.65, 37.24], [-5.29, 9.3, 37.25], [2.5, 4.74, 36.73], [-1.3, 4.11, 36.71], [0.44, 5.2, 36.27], [2.05, 2.73, 36.26], [-0.46, 4.54, 34.79], [2.38, 3.81, 34.79], [1.27, 5.63, 34.3], [-6.96, 8.19, 34.3], [-5.23, 9.28, 33.81], [0.82, 3.62, 33.82], [-6.13, 8.64, 32.33], [1.14, 4.7, 32.34], [0.06, 6.53, 31.89], [0.7, 2.68, 31.87], [2.42, 3.78, 31.34], [-0.41, 4.51, 31.37], [1.49, 3.13, 29.78], [-0.08, 5.59, 29.84], [-5.64, 10.6, 29.41], [-0.55, 3.58, 29.49], [1.18, 4.66, 28.94], [-6.1, 8.56, 29.03], [-2.46, 5.93, 39.57], [-4.04, 8.43, 39.57], [-0.68, 7.01, 39.15], [-4.48, 6.38, 39.14], [-2.74, 7.49, 38.84], [-5.59, 8.19, 38.84], [-3.68, 6.84, 37.24], [-0.84, 6.11, 37.25], [-1.94, 7.94, 36.73], [-5.75, 7.3, 36.71], [-4.0, 8.39, 36.27], [-2.39, 5.93, 36.26], [-4.9, 7.74, 34.79], [-2.07, 7.01, 34.79], [-3.17, 8.83, 34.3], [-2.52, 5.0, 34.3], [-0.78, 6.08, 33.81], [-3.62, 6.81, 33.82], [-1.69, 5.44, 32.34], [-3.3, 7.9, 32.34], [-4.39, 9.74, 31.84], [-3.75, 5.88, 31.86], [-2.01, 6.98, 31.36], [-4.83, 7.73, 31.36], [-2.94, 6.33, 29.81], [-4.52, 8.83, 29.75], [-1.19, 7.45, 29.45], [-5.01, 6.83, 29.45], [-3.23, 7.88, 28.99], [-1.63, 5.4, 29.0], [4.2, 5.93, 39.57], [-1.82, 2.04, 39.57], [-7.35, 7.01, 39.15], [2.19, 6.38, 39.14], [-0.51, 1.1, 38.84], [1.08, 8.19, 38.84], [2.99, 6.84, 37.24], [-7.51, 6.11, 37.25], [0.28, 1.55, 36.73], [0.92, 7.3, 36.71], [-1.78, 2.0, 36.27], [4.28, 5.93, 36.26], [1.76, 7.74, 34.79], [0.16, 0.62, 34.79], [-0.95, 2.44, 34.3], [-4.74, 11.39, 34.3], [-7.45, 6.08, 33.81], [3.05, 6.81, 33.82], [-3.91, 11.84, 32.33], [-1.09, 1.51, 32.34], [-2.18, 3.35, 31.88], [2.91, 5.87, 31.87], [0.2, 0.59, 31.37], [1.81, 7.72, 31.36], [3.67, 6.32, 29.84], [-2.31, 2.44, 29.8], [0.98, 1.05, 29.42], [1.62, 6.84, 29.46], [-1.04, 1.48, 29.02], [-3.88, 11.79, 29.08], [-0.24, 9.12, 39.57], [-6.26, 5.23, 39.57], [-2.9, 3.81, 39.15], [-2.25, 9.57, 39.14], [-4.96, 4.29, 38.84], [-3.37, 11.38, 38.84], [-1.46, 10.03, 37.24], [-3.07, 2.91, 37.25], [-4.17, 4.74, 36.73], [-3.52, 10.5, 36.71], [-6.23, 5.2, 36.27], [-0.17, 9.12, 36.26], [-2.68, 10.93, 34.79], [-4.29, 3.81, 34.79], [-5.39, 5.63, 34.3], [-0.3, 8.19, 34.3], [-3.0, 2.89, 33.81], [-1.4, 10.01, 33.82], [0.52, 8.64, 32.33], [-5.53, 4.7, 32.33], [-6.6, 6.54, 31.85], [-1.54, 9.09, 31.84], [-4.24, 3.79, 31.33], [-2.61, 10.92, 31.33], [-0.7, 9.55, 29.75], [-6.73, 5.62, 29.82], [-3.38, 4.21, 29.37], [-2.77, 9.99, 29.36], [-5.44, 4.73, 28.9], [0.57, 8.58, 28.98]], "largest_force_eV_per_A": 0.063}, "notes_on_the_results": {"warnings": ["r²SCAN inverts InGaSb₂'s bands, at least with spin–orbit coupling, so its shifts are those of its p and s levels at Γ, which were told apart once beforehand. Its edges are less sure for that.", "The Fermi level has reached r²SCAN's own conduction band, whose carriers hold it back, so the barriers are less sure. The edges are read just behind the relaxed atoms.", "A negative barrier's size isn't reliable, since the edges were corrected after the charge had settled, and the k-mesh misses the band's extremum. It means that there is little or no barrier, and that the other is about the gap."]}, "run_times": ["structure search with the learned potential PET-MAD and D3 (180 atoms): 251 s on 16 vCPUs (Intel Xeon).", "r²SCAN+rVV10 potentials and edges of a bulk crystal in our DFT code (4 atoms): 4 s on 16 vCPUs (AMD EPYC).", "HSE06 band edges of a bulk crystal in our DFT code (4 atoms): 6 s on 16 vCPUs (AMD EPYC).", "r²SCAN+rVV10 relaxation of a slab in our DFT code, 5 runs (60 to 180 atoms): 103 to 1,411 s each on 16 vCPUs (Intel Xeon).", "r²SCAN+rVV10 single point of a slab in our DFT code, 5 runs (60 to 180 atoms): 128 to 719 s each on 16 vCPUs (Intel Xeon)."]}